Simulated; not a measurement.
{"property": "segregation of a dopant, solute or vacancy to a planar fault", "host": "Nb", "host_structure": "bcc", "fault": "coherent twin boundary on (1 1 2)", "guest": "Se on a site of Nb", "series": ["Guests on sites of Nb at the coherent twin boundary on (1 1 2) in bcc Nb"], "definition": "A segregation energy is that of the cell with the guest at a site, less that with it at the reference, 8.8 Å from the fault's middle. A negative one means that the fault binds the guest. The crystal is mirrored across the boundary. As the clean fault relaxed, its two sides moved 0.5 Å sideways from the ideal structure's.", "method": "r²SCAN, with plane waves and PAW, in a fixed periodic cell of 156 sites, in which the faults lie 18 Å apart and the guest 9.3 Å from its images. The learned potential PET-MAD, which knows no charge, relaxed 15 starts, with the guest or its neighbours pushed off each site. r²SCAN relaxed every atom, from each ideal site, keeping each start's symmetry, with each grain's centre held sideways. The plane waves faded out smoothly about a cutoff of 450 eV, with Gaussian smearing of 0.2 eV, and energies are taken to zero width. It was relaxed on 4×4×1 k-points, and its energy is on 7×6×2 (generalised). The DFT code's search for lower electronic states ran on each final structure, on the coarser mesh, and included magnetic ones. PBEsol and RPBE repeated the main sites as single points on r²SCAN's structures, at 300 and 300 eV. The structures were scaled by 0.991 for PBEsol and 1.008 for RPBE, which brings the pure host to that functional's own volume. There is no spin–orbit coupling, and no vibration or temperature. Neighbours are listed out to 3.49 Å, or to 1.22 times the nearest one's distance if that is more.", "known_errors": "These segregation energies haven't been checked against measurements. Wider or longer cells, or denser k-meshes, moved the energies of ten substitutional solutes in nonmagnetic elemental metals by 0.005 eV (5%) on average, and at most by 0.02. Larger cells weren't tried in compounds. A search with three times the starts and no symmetry changed one of 13 cases drawn at random, none of them an interstitial, by over 0.01 eV. That was Ni in TiN, by 0.06, which can leave its site in several directions. A metal's expansion is an estimate, corrected by the finer mesh's stress and a guessed stiffness, and can differ by 0.05 Å from its relaxed structure's.", "doubts": ["Some of these results are doubtful; see the notes after them."], "segregation_energy_on_the_site_nearest_the_fault's_middle_eV": {"r2SCAN": -0.183, "PBEsol": -0.164, "RPBE": -0.169}, "agreement": "The methods agree on the sign. They span 0.019, or 11% of their mean size.", "lowest_site_near_the_fault": {"height_ang": -2.06, "segregation_energy_eV": {"r2SCAN": -0.246, "PBEsol": -0.201, "RPBE": -0.234}}, "sites": [{"height_ang": -0.68, "segregation_energy_eV": {"r2SCAN": -0.183, "PBEsol": -0.164, "RPBE": -0.169}, "r2SCAN": {"without_the_guest": {"neighbours_ang": "1 Nb at 2.805, 2 Nb at 2.842, 2 Nb at 2.861, 1 Nb at 2.908, 4 Nb at 3.060, 1 Nb at 3.242, 2 Nb at 3.380", "bader_charge_e": 0.01}, "neighbours_ang": "1 Nb at 2.788, 3 Nb at 2.808, 1 Nb at 2.816, 1 Nb at 2.841, 2 Nb at 3.059, 2 Nb at 3.102, 1 Nb at 3.162, 2 Nb at 3.370", "move_off_the_site_ang": 0.12, "bader_charge_e": -1.18, "segregation_on_the_coarser_mesh_eV": -0.16}}, {"height_ang": -2.06, "segregation_energy_eV": {"r2SCAN": -0.246, "PBEsol": -0.201, "RPBE": -0.234}, "r2SCAN": {"without_the_guest": {"neighbours_ang": "1 Nb at 2.805, 1 Nb at 2.829, 4 Nb at 2.844, 2 Nb at 2.861, 1 Nb at 3.287, 2 Nb at 3.299, 2 Nb at 3.380", "bader_charge_e": -0.03}, "neighbours_ang": "1 Nb at 2.708, 2 Nb at 2.790, 1 Nb at 2.798, 1 Nb at 2.849, 2 Nb at 2.927, 1 Nb at 2.948, 1 Nb at 3.023, 2 Nb at 3.205", "move_off_the_site_ang": 0.25, "bader_charge_e": -1.21, "segregation_on_the_coarser_mesh_eV": -0.24}}, {"height_ang": -3.38, "segregation_energy_eV": {"r2SCAN": 0.153}, "r2SCAN": {"without_the_guest": {"neighbours_ang": "2 Nb at 2.846, 1 Nb at 2.851, 2 Nb at 2.861, 2 Nb at 2.866, 1 Nb at 2.908, 1 Nb at 3.242, 2 Nb at 3.289, 2 Nb at 3.299, 1 Nb at 3.320", "bader_charge_e": 0.02}, "neighbours_ang": "3 Nb at 2.830, 1 Nb at 2.840, 1 Nb at 2.891, 2 Nb at 2.897, 1 Nb at 2.925, 1 Nb at 3.167, 2 Nb at 3.204, 2 Nb at 3.384, 1 Nb at 3.414", "move_off_the_site_ang": 0.12, "bader_charge_e": -1.18, "segregation_on_the_coarser_mesh_eV": 0.176}}, {"height_ang": -7.44, "segregation_energy_eV": {"r2SCAN": -0.039}, "r2SCAN": {"without_the_guest": {"neighbours_ang": "5 Nb at 2.859, 3 Nb at 2.866, 1 Nb at 3.295, 4 Nb at 3.304, 1 Nb at 3.319", "bader_charge_e": 0.0}, "neighbours_ang": "1 Nb at 2.848, 3 Nb at 2.856, 1 Nb at 2.861, 2 Nb at 2.877, 1 Nb at 2.887, 1 Nb at 3.270, 2 Nb at 3.287, 2 Nb at 3.330, 1 Nb at 3.338", "move_off_the_site_ang": 0.03, "bader_charge_e": -1.18, "segregation_on_the_coarser_mesh_eV": -0.057}}, {"height_ang": -8.78, "role": "the reference", "stands_at_eV": 0.0, "r2SCAN": {"without_the_guest": {"neighbours_ang": "8 Nb at 2.861, 6 Nb at 3.305", "bader_charge_e": 0.0}, "neighbours_ang": "2 Nb at 2.855, 4 Nb at 2.864, 2 Nb at 2.869, 2 Nb at 3.297, 4 Nb at 3.310", "move_off_the_site_ang": 0.0, "bader_charge_e": -1.18}}], "relaxation_volume_at_the_reference_from_the_cell's_pressure_r2SCAN_ang3": -2.9, "clean_fault_r2SCAN": {"energy_mJ_per_m2": 239, "expansion_along_the_normal_ang": 0.03, "volume_for_each_site_ang3": 18.06}, "perfect_crystal_r2SCAN": {"space_group": "Im-3m (229)", "unstrained_cell_to_which_the_indices_refer": {"a_ang": 3.304, "b_ang": 3.304, "c_ang": 3.304, "alpha": 90.0, "beta": 90.0, "gamma": 90.0}, "bulk_modulus_at_fixed_shape_and_sites_GPa": 174}, "structures_r2SCAN": {"about": "The atoms are those nearest the guest, in Å from it, with z along the fault's normal.", "cell_ang": [[0.0, -9.344, 0.0], [8.583, 4.672, 0.0], [0.0, 0.0, 35.13]], "at_a_height_of_-0.68_ang": ["Se 0.000 0.000 0.000", "Nb -1.054 0.000 -2.582", "Nb 0.872 -2.339 -1.285", "Nb 0.872 2.339 -1.285", "Nb -2.807 0.000 0.111", "Nb -0.468 0.000 2.777", "Nb 2.837 0.000 0.152", "Nb -1.382 2.310 1.453", "Nb -1.382 -2.310 1.453", "Nb 1.513 -2.287 1.450", "Nb 1.513 2.287 1.450", "Nb 1.822 0.000 -2.585", "Nb -2.009 2.383 -1.280", "Nb -2.009 -2.383 -1.280", "Nb 2.444 0.000 2.941", "Nb -3.378 0.000 2.837", "Nb 3.726 -2.332 -1.240", "Nb 3.726 2.332 -1.240", "Nb -0.063 -2.343 -3.938", "Nb -0.063 2.343 -3.938", "Nb -3.878 0.000 -2.591", "Nb 0.056 4.672 0.083", "Nb 0.428 -2.301 4.156", "Nb 0.428 2.301 4.156", "Nb -4.227 2.332 1.467", "Nb -4.227 -2.332 1.467"], "at_the_reference": ["Se 0.000 0.000 0.000", "Nb 0.951 0.000 2.692", "Nb -0.951 0.000 -2.692", "Nb 0.953 -2.341 -1.346", "Nb -0.953 2.341 1.346", "Nb 0.953 2.341 -1.346", "Nb -0.953 -2.341 1.346", "Nb 2.869 0.000 -0.002", "Nb -2.869 0.000 0.002", "Nb 1.905 0.000 -2.691", "Nb -1.905 0.000 2.691", "Nb 1.914 -2.343 1.344", "Nb -1.914 2.343 -1.344", "Nb 1.914 2.343 1.344", "Nb -1.914 -2.343 -1.344", "Nb 3.808 0.000 2.690", "Nb -3.808 0.000 -2.690", "Nb 0.004 -2.332 4.039", "Nb -0.004 -2.332 -4.039", "Nb 0.004 2.332 4.039", "Nb -0.004 2.332 -4.039", "Nb -3.817 2.342 1.333", "Nb 3.817 -2.342 -1.333", "Nb 0.000 4.672 0.000", "Nb -3.817 -2.342 1.333", "Nb 3.817 2.342 -1.333"]}, "notes_on_the_results": {"doubts": ["The two farthest sites differ by 0.039 eV, or 16% of the largest energy near the fault, so the reference is that uncertain."]}, "run_times": ["r²SCAN relaxation of the perfect crystal, in the DFT code (1 atoms): 10 s on 8 vCPUs (AMD EPYC).", "a search of a boundary's structures on the learned potential PET-MAD (26 atoms): 52 s on 16 vCPUs (AMD EPYC).", "r²SCAN relaxation of a fault, with single points of it and of the perfect crystal, in the DFT code (26 atoms): 2,596 s on 16 vCPUs (Intel Xeon).", "a search of a guest's sites and forms on the learned potential PET-MAD (156 atoms): 55 s on 16 vCPUs (AMD EPYC).", "r²SCAN runs of the wide cell without a guest, in the DFT code, 2 runs (156 atoms): 414 to 1,792 s each on 16 vCPUs (AMD EPYC, AMD EPYC 9755).", "r²SCAN relaxation and single point of a guest at one site, in the DFT code, 5 runs (156 atoms): 1,445 to 7,213 s each on 32 vCPUs (AMD EPYC, AMD EPYC 9755, Intel Xeon).", "PBEsol search for the perfect crystal's volume, in the DFT code (1 atoms): 4 s on 8 vCPUs (AMD EPYC).", "PBEsol single points on r²SCAN's structures, in the DFT code, 3 runs (156 atoms): 1,072 to 2,422 s each on 16 vCPUs (Intel Xeon).", "RPBE search for the perfect crystal's volume, in the DFT code (1 atoms): 4 s on 8 vCPUs (AMD EPYC).", "RPBE single points on r²SCAN's structures, in the DFT code, 3 runs (156 atoms): 1,264 to 2,652 s each on 16 vCPUs (Intel Xeon)."]}